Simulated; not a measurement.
{"material": "R-3c TeO₃(01-12) on I4/mmm Ca₂ZnN₂(001)", "family": "junctions of semiconductors and insulators", "design": {"substrate": "Ca2ZnN2", "film": "TeO3", "fit": 1}, "method": "One abrupt interface between two stoichiometric slabs in vacuum, at 0 K, with the film strained to the substrate. Indices are on the axes of each space group's standard setting. Each crystal was relaxed beforehand in r²SCAN+rVV10 in VASP. The learned potential PET-MAD ranked its faces and endings, and with D3 chose the arrangement, and but for magnetic metals and some other magnets set the film's thinning and inner displacements and each slab's far face, which DFT holds as they are. r²SCAN+rVV10 in our DFT code (PAW, 480 eV, dipole correction) relaxed up to 6 Å on each side of the interface, and the same atoms of each slab alone, for up to three pairs of endings. The values are those of the pair with the highest work of separation less the cost of its two cuts, which is the potential's less what the bare slabs gain in DFT. Band edges are those of the unstrained bulk crystals in HSE06, plus any spin–orbit shift from r²SCAN in VASP, lined up by the atoms' potentials in each slab's middle, and followed to the interface along any field there.", "check_against_measurements": {"summary": "The valence offsets were compared with published measurements on 103 pairs, whatever face was measured, and the conduction offsets on 40, many of them derived from measured gaps. They were 0.91 and 0.93 eV off (root mean square). Half of the valence offsets were within 0.38 eV, but 19 missed by over 1 eV, and the worst by 3.9 eV. Sorted afterwards, those with a face that is said to be made neutral by a partly filled plane, or with a warning of a field, did no better than predicting no change, and those with a gap of over 6 eV were about 1.2 eV off. The work and the dipole are unchecked. About a fifth of the library was added after this comparison: most of its magnets, ordered alloys and semimetals, every crystal of over 24 atoms, and those with Pr, Nd or a noble gas.", "properties": {"valence offset": {"bar": "missed, with a mean error in a change of 0.92 eV, against a bar of 0.35 and 1.76 for predicting no change", "least_change_taken_as_resolved": "0.95 eV"}, "conduction offset": {"bar": "missed, with a mean error in a change of 0.70 eV, against a bar of 0.35 and 1.42 for predicting no change", "least_change_taken_as_resolved": "0.95 eV"}}}, "known_limit": "Our DFT code often warns that a k-mesh, which is shifted off Γ, lacks the crystal's symmetry. For 107 bulk crystals with that warning, the HSE06 gaps were within 0.1 eV of VASP's. Its effect on the slabs is untested.", "warnings": ["Nothing tests how far the two crystals would react in time, or whether this interface could be grown. Other faces, endings or oxygen contents can give very different values."], "caution": "Some of these results are doubtful; see the notes after them.", "substrate": {"formula": "Ca2ZnN2", "space_group": "I4/mmm", "lattice_lengths_A": [3.563, 3.563, 12.53], "face": "(001)", "cells_in_the_ending": 1, "outer_planes_before_relaxing": "CaN, Zn at 2.0 Å", "on_the_relaxed_bare_face": "each element's outermost atom lies at a depth of 0.0 Å for Ca, 0.2 Å for N and 2.0 Å for Zn", "hse06_gap_eV": 1.6, "r2scan_rvv10_gap_without_spin_orbit_coupling_eV": 0.94, "spin_orbit_coupling_included": true, "bare_ionisation_energy_eV": 2.53, "bare_electron_affinity_eV": 0.93}, "film": {"formula": "TeO3", "space_group": "R-3c", "lattice_lengths_A": [4.883, 4.883, 13.041], "face": "(01-12)", "cells_in_the_ending": 1, "outer_planes_before_relaxing": "O, O₂ at 1.3 Å, Te₂ at 1.8 Å, O₂ at 2.3 Å (the cut goes through a plane of O₂, and leaves it partly filled, with O)", "on_the_relaxed_bare_face": "each element's outermost atom lies at a depth of 0.0 Å for O and 1.7 Å for Te", "note": "The lattice lengths are the unstrained crystal's, and the bare levels the strained film's.", "hse06_gap_eV": 3.15, "r2scan_rvv10_gap_without_spin_orbit_coupling_eV": 2.13, "spin_orbit_coupling_included": true, "bare_ionisation_energy_eV": 11.2, "bare_electron_affinity_eV": 8.05}, "fit": "1 cell of TeO₃(01-12) on 2 of Ca₂ZnN₂(001), with [01-1-1] along [1-10], in 25.4 Å² and 88 atoms; the film is strained by +3.2% and −2.7% in the plane and +0.4% along its normal", "values": {"valence_offset_eV": -2.71, "conduction_offset_eV": -1.16, "work_of_separation_J_per_m2": 3.45, "shortest_distance_across_A": 2.2, "interface_dipole_eV": 5.96, "alignment": "staggered (type II), with the lower conduction edge in TeO₃ and the higher valence edge in Ca₂ZnN₂"}, "standard_errors": {"valence_offset_eV": 0.2, "conduction_offset_eV": 0.2, "interface_dipole_eV": 0.2}, "definitions": {"valence_offset_eV": "The film's valence edge less the substrate's.", "conduction_offset_eV": "The film's conduction edge less the substrate's.", "work_of_separation_J_per_m2": "The energy to part the interface into two relaxed slabs, with the film still strained.", "shortest_distance_across_A": "The shortest distance between an atom of the substrate and one of the film.", "interface_dipole_eV": "How far joining raises the film's levels against the substrate's, from where a common vacuum level puts them.", "standard_errors": "Rough allowances for tied endings, a field in a slab, charge in r²SCAN's bands or a semimetal's gap on the k-mesh. They aren't statistical, and leave out the method's own error."}, "search": ["the learned potential PET-MAD, with D3's dispersion, relaxed 32 placings, and has a work of separation of 3.41 J/m² for this one", "Ca₂ZnN₂ ends, before relaxing and in one cell of its face, in CaN, Zn at 2.0 Å", "TeO₃ ends, before relaxing and in one cell of its face, in O, O₂ at 1.3 Å, Te₂ at 1.8 Å, O₂ at 2.3 Å (the cut goes through a plane of O₂, and leaves it partly filled, with O)"], "other_endings": [], "bonding": "shortest distance across 2.20 Å (O–Ca, the film's atom first); contacts within 1.17 times their covalent radii and 0.7 Å of both atoms' shortest: O–Ca 23.6 per nm² at 2.20–2.72 Å", "structure": {"cell_A": [[3.563, 3.563, 0.0], [-3.563, 3.563, 0.0], [0.0, 0.0, 60.48]], "symbols": "Ca N Zn N Ca Ca N Zn N Ca Ca N Zn N Ca Ca N Zn N Ca Ca N Zn N Ca Ca N Zn N Ca Ca N Zn N Ca Ca N Zn N Ca O O O Te Te O O O O O O Te Te O O O O O O Te Te O O O O O O Te Te O O O O O O Te Te O O O O O O Te Te O O O", "substrate_atoms": 40, "positions_from_the_learned_potential_A": [[0.0, 0.0, 7.65], [1.78, 1.78, 7.89], [1.78, 1.78, 9.72], [-1.78, 5.34, 11.54], [0.0, 7.13, 11.74], [1.78, 1.78, 13.91], [3.56, 3.56, 14.12], [0.0, 0.0, 15.95], [0.0, 0.0, 17.78], [1.78, 1.78, 17.99], [0.0, 0.0, 20.18], [1.78, 1.78, 20.39], [1.78, 1.78, 22.21], [1.78, 1.78, 24.04], [0.0, 0.0, 24.25], [1.78, 1.8, 26.61], [-3.53, 3.56, 26.55], [0.03, 7.08, 28.46], [1.75, 3.51, 29.02], [1.61, 1.79, 30.63], [0.0, 3.56, 7.65], [-1.78, 1.78, 7.89], [-1.78, 1.78, 9.72], [-1.78, 1.78, 11.54], [0.0, 3.56, 11.74], [1.78, 5.34, 13.91], [-0.0, 3.56, 14.12], [-0.0, 3.56, 15.95], [0.0, 3.56, 17.78], [-1.78, 1.78, 17.99], [-0.0, 3.56, 20.18], [1.78, 5.34, 20.39], [1.78, 5.34, 22.21], [-1.78, 1.78, 24.04], [0.0, 3.56, 24.25], [1.78, 5.32, 26.61], [-0.02, 3.57, 26.52], [-0.05, 3.55, 28.42], [-1.76, 3.5, 29.2], [1.77, 5.2, 30.68], [0.18, 4.96, 52.83], [2.46, 3.91, 51.53], [0.18, 2.59, 51.62], [0.57, 4.47, 51.15], [0.55, 0.91, 50.8], [-1.22, 4.94, 50.43], [-2.41, 2.69, 50.52], [-0.1, 1.35, 49.11], [0.92, 3.89, 49.27], [-1.44, 3.77, 47.91], [-0.16, 6.07, 47.94], [0.34, 0.7, 47.36], [0.35, 4.27, 47.43], [2.12, 4.77, 46.91], [0.83, 2.48, 46.88], [-0.2, 4.68, 45.6], [-2.87, 3.67, 45.6], [1.92, 3.58, 44.29], [-0.35, 2.31, 44.31], [0.14, 4.08, 43.82], [0.14, 0.51, 43.82], [-1.64, 4.57, 43.35], [0.63, 5.85, 43.32], [-0.4, 0.92, 42.04], [0.49, 3.47, 42.04], [-1.84, 3.38, 40.72], [-0.55, 5.67, 40.75], [-0.06, 0.31, 40.26], [-0.06, 3.88, 40.26], [1.72, 4.37, 39.79], [0.43, 2.08, 39.76], [-0.6, 4.29, 38.48], [-3.27, 3.27, 38.48], [1.53, 3.18, 37.16], [-0.75, 1.91, 37.19], [-0.26, 3.68, 36.69], [3.31, 3.68, 36.69], [-2.04, 4.19, 36.2], [0.25, 5.46, 36.19], [2.75, 4.15, 34.88], [0.18, 3.1, 34.86], [-2.29, 2.76, 33.83], [-1.16, 5.25, 33.88], [3.12, 3.32, 33.19], [-0.59, 3.52, 33.17], [1.38, 3.71, 32.44], [0.04, 1.42, 32.33], [-0.07, 6.04, 31.49]], "relaxed_positions_A": [[0.0, 0.0, 7.65], [1.78, 1.78, 7.89], [1.78, 1.78, 9.72], [-1.78, 5.34, 11.54], [0.0, 7.13, 11.74], [1.78, 1.78, 13.91], [3.56, 3.56, 14.12], [0.0, 0.0, 15.95], [0.0, 0.0, 17.78], [1.78, 1.78, 17.99], [0.0, 0.0, 20.18], [1.78, 1.78, 20.39], [1.78, 1.78, 22.21], [1.78, 1.78, 24.04], [0.0, 0.0, 24.25], [1.77, 1.78, 26.59], [-3.56, 3.55, 26.55], [-0.0, 7.07, 28.46], [1.74, 3.5, 29.11], [1.63, 1.77, 30.66], [0.0, 3.56, 7.65], [-1.78, 1.78, 7.89], [-1.78, 1.78, 9.72], [-1.78, 1.78, 11.54], [0.0, 3.56, 11.74], [1.78, 5.34, 13.91], [0.0, 3.56, 14.12], [0.0, 3.56, 15.95], [0.0, 3.56, 17.78], [-1.78, 1.78, 17.99], [0.0, 3.56, 20.18], [1.78, 5.34, 20.39], [1.78, 5.34, 22.21], [-1.78, 1.78, 24.04], [0.0, 3.56, 24.25], [1.78, 5.33, 26.59], [-0.02, 3.56, 26.54], [-0.04, 3.55, 28.45], [-1.78, 3.51, 29.21], [1.78, 5.22, 30.69], [0.21, 4.98, 52.84], [2.49, 3.92, 51.54], [0.21, 2.61, 51.63], [0.6, 4.48, 51.15], [0.58, 0.93, 50.81], [-1.19, 4.96, 50.44], [-2.38, 2.7, 50.53], [-0.07, 1.37, 49.12], [0.96, 3.91, 49.28], [-1.41, 3.78, 47.91], [-0.13, 6.09, 47.94], [0.38, 0.72, 47.36], [0.38, 4.29, 47.44], [2.15, 4.78, 46.92], [0.86, 2.5, 46.89], [-0.17, 4.7, 45.61], [-2.84, 3.69, 45.61], [1.96, 3.6, 44.29], [-0.32, 2.32, 44.32], [0.18, 4.09, 43.83], [0.17, 0.53, 43.83], [-1.61, 4.59, 43.36], [0.67, 5.87, 43.33], [-0.37, 0.94, 42.04], [0.52, 3.49, 42.05], [-1.8, 3.4, 40.73], [-0.51, 5.69, 40.76], [-0.02, 0.33, 40.27], [-0.02, 3.9, 40.27], [1.76, 4.39, 39.79], [0.47, 2.1, 39.77], [-0.57, 4.3, 38.48], [-3.24, 3.29, 38.49], [1.56, 3.2, 37.17], [-0.71, 1.93, 37.2], [-0.22, 3.7, 36.7], [3.33, 3.7, 36.7], [-2.01, 4.19, 36.24], [0.27, 5.47, 36.23], [2.78, 4.14, 34.92], [0.18, 3.13, 34.88], [-2.25, 2.8, 33.84], [-1.1, 5.27, 33.88], [3.16, 3.34, 33.21], [-0.55, 3.53, 33.17], [1.41, 3.74, 32.52], [0.04, 1.48, 32.42], [-0.04, 6.13, 31.51]], "largest_force_eV_per_A": 0.019}, "notes_on_the_results": {"warnings": ["Alone, the slab of TeO₃ has states deep in its gap, as a face that isn't fully reconstructed does. Its bare levels, the dipole and the work may therefore be far from a real surface's, and so may the line-up where the crystals hardly bond.", "In r²SCAN's narrower gaps the two crystals' bands overlap, so charge that passes between them may make the offsets too small.", "The joined cell has rearranged, moving an atom of N in Ca₂ZnN₂ by 2.2 Å, and another search could end elsewhere.", "The crystals have begun to react or mix, and the values include that. These atoms have lost at least half of their shortest bonds to their own crystal, and are bonded to the other: 2 Ca of Ca₂ZnN₂ (from N to O)."]}, "run_times": ["structure search with the learned potential PET-MAD and D3 (88 atoms): 166 s on 16 vCPUs (Intel Xeon).", "r²SCAN+rVV10 potentials and edges of a bulk crystal in our DFT code, 2 runs (5 to 8 atoms): 7 s each on 16 vCPUs (Intel Xeon).", "HSE06 band edges of a bulk crystal in our DFT code, 2 runs (5 to 8 atoms): 6 to 11 s each on 16 vCPUs (AMD EPYC).", "r²SCAN+rVV10 relaxation of a slab in our DFT code, 3 runs (40 to 88 atoms): 97 to 631 s each on 16 vCPUs (Intel Xeon).", "r²SCAN+rVV10 single point of a slab in our DFT code, 3 runs (40 to 88 atoms): 34 to 127 s each on 16 vCPUs (Intel Xeon)."]}